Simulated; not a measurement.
{"title": "Ordered monolayers of R–PO(OH)₂ (R = 1H,1H,2H,2H-perfluorodecyl) on bare Al(111)", "method": "Plane-wave PAW DFT in VASP 6.6.1, at 0 K with no vibrations. rev-vdW-DF2 relaxed the structures, and r²SCAN+rVV10, optB88-vdW and BEEF-vdW are single points on those. The three vdW-DFs use VASP's recommended PAW datasets at 500 eV, and r²SCAN+rVV10 harder ones at 600 eV. The single points have real-space projectors, a dipole correction and on a metal a finer mesh of k-points than the relaxations. Smearing is Gaussian, of 0.15 eV on a metal and otherwise 0.03, and energies are extrapolated to none. At each density, rigid molecules with extended chains were packed from random starts, the learned potential PET-MAD-S with D3 relaxed and varied the best of those, and DFT relaxed the lowest few. The free molecule is the lowest of up to four conformers, with its chain extended. A second search on the potential began from the lowest arrangements of the heads and their protons that it had found with ethyl tails.", "known_errors": "This kind of calculation missed our marks against measured monolayers, each of which was compared at its measured density, or else at the one with the lowest energy per molecule. For 33 layers the change of work function was off by 0.5 to 0.6 eV (69 to 87%, by the functional), mostly too negative, which is about as poor as guessing one value. Only 8 of those were measured from a clean face, and there rev-vdW-DF2 was off by 0.4 eV (56%). The tilts of 22 were off by 23° (109%), mostly too large. The thicknesses of 13 were off by 18%, and the densities of 18 by 19%, both mostly too small. The energies are unchecked. A second, harder search of 55 random layers found a packing over 0.1 eV lower for 3 of them, by up to 0.3 eV (16%). It moved their changes of work function, which depend strongly on the packing, by about 0.14 eV (12%) on average, and by up to 1.6 eV. Finer k-points moved 16 layers' energies by at most 0.02 eV (0.3% on average). The layer is a perfect crystal with at most three molecules in its cell, on a flat face. So small a cell can space the heads unevenly, which overstates a layer's crowding. A real layer has disordered chains, domains and pinholes, and may rebuild the face, as thiolates do on Cu, Ag and Au by binding adatoms. The search started from the stated form of the head, with acidic protons free to move, so another form may be lower. No barrier to forming the layer, or to its falling apart, was calculated. The energies leave out the entropy that a gas loses on binding, and any solvent, so they don't by themselves say which density forms. ", "face": {"name": "bare Al(111)", "made": "The slab was cut from the bulk crystal, with 4 atomic layers. The lowest 2 are held at the bulk's places. It keeps the lattice constants of r²SCAN+rVV10, and was relaxed again in each layer's own cell.", "known_error": "This slab is thin: in single points with six more planes, three layers bound 0.05 to 0.14 eV (3 to 4%) more weakly, and their changes of work function were up to 0.1 eV (8%) more negative."}, "molecule": {"formula": "C₁₀H₆F₁₇O₃P", "smiles": "OP(=O)(O)CCC(F)(F)C(F)(F)C(F)(F)C(F)(F)C(F)(F)C(F)(F)C(F)(F)C(F)(F)F", "R": "1H,1H,2H,2H-perfluorodecyl"}, "equation": "R–PO(OH)₂ → RPO₃H* + ½ H₂", "notation": "* marks what is on the face, and a negative energy is downhill from the clean face and the gas. A tilt is from the face's normal, and the thickness runs from the clean face's highest atom to each molecule's highest, both other than H, and is averaged over the cell's molecules. The change of work function is that of the vacuum level over the face, against that under the slab.", "layers": [{"molecules_per_nm²": 3.63, "area_per_molecule_Å²": 27.6, "molecules_in_the_cell": 1, "k_points": "7×8", "energy_of_the_equation_per_molecule_eV": {"rev-vdW-DF2": -2.99, "r²SCAN+rVV10": -3.27, "optB88-vdW": -3.69, "BEEF-vdW": -2.9}, "energy_per_area_in_rev-vdW-DF2_eV_per_nm²": -10.9, "change_of_work_function_eV": {"rev-vdW-DF2": 0.5, "r²SCAN+rVV10": 0.41, "optB88-vdW": 0.54, "BEEF-vdW": 0.59}, "work_function_of_the_clean_slab_eV": {"rev-vdW-DF2": 4.3, "r²SCAN+rVV10": 4.17, "optB88-vdW": 4.23, "BEEF-vdW": 4.29}, "tilt_of_each_tail_degrees": [33], "thickness_Å": 15.4, "gauche_bonds_within_the_cell's_tails": 0, "each_molecule's_bonds_to_the_face_Å": ["O–Al 1.90, O–Al 1.92"], "packings_relaxed_with_the_potential": 227, "DFT's_other_packings_above_it_eV_per_molecule": [0.01, 0.01, 0.04]}, {"molecules_per_nm²": 2.9, "area_per_molecule_Å²": 34.4, "molecules_in_the_cell": 1, "k_points": "6×9", "energy_of_the_equation_per_molecule_eV": {"rev-vdW-DF2": -3.12, "r²SCAN+rVV10": -3.24, "optB88-vdW": -3.81, "BEEF-vdW": -3.04}, "energy_per_area_in_rev-vdW-DF2_eV_per_nm²": -9.1, "change_of_work_function_eV": {"rev-vdW-DF2": -0.09, "r²SCAN+rVV10": -0.16, "optB88-vdW": -0.04, "BEEF-vdW": -0.01}, "work_function_of_the_clean_slab_eV": {"rev-vdW-DF2": 4.24, "r²SCAN+rVV10": 4.13, "optB88-vdW": 4.2, "BEEF-vdW": 4.26}, "tilt_of_each_tail_degrees": [48], "thickness_Å": 13.3, "gauche_bonds_within_the_cell's_tails": 0, "each_molecule's_bonds_to_the_face_Å": ["O–Al 1.91, O–Al 1.97"], "packings_relaxed_with_the_potential": 239, "DFT's_other_packings_above_it_eV_per_molecule": [0.15, 0.16]}, {"molecules_per_nm²": 2.42, "area_per_molecule_Å²": 41.3, "molecules_in_the_cell": 1, "k_points": "5×8", "energy_of_the_equation_per_molecule_eV": {"rev-vdW-DF2": -3.08, "r²SCAN+rVV10": -3.22, "optB88-vdW": -3.73, "BEEF-vdW": -2.99}, "energy_per_area_in_rev-vdW-DF2_eV_per_nm²": -7.5, "change_of_work_function_eV": {"rev-vdW-DF2": -0.07, "r²SCAN+rVV10": -0.13, "optB88-vdW": -0.04, "BEEF-vdW": -0.01}, "work_function_of_the_clean_slab_eV": {"rev-vdW-DF2": 4.26, "r²SCAN+rVV10": 4.18, "optB88-vdW": 4.23, "BEEF-vdW": 4.29}, "tilt_of_each_tail_degrees": [56], "thickness_Å": 11.6, "gauche_bonds_within_the_cell's_tails": 0, "each_molecule's_bonds_to_the_face_Å": ["O–Al 1.91, O–Al 1.95"], "packings_relaxed_with_the_potential": 239, "DFT's_other_packings_above_it_eV_per_molecule": [0.01, 0.01]}], "between_the_densities": {"molecules_per_nm²_with_the_lowest_energy_per_molecule": {"rev-vdW-DF2": 2.9, "r²SCAN+rVV10": 3.63, "optB88-vdW": 2.9, "BEEF-vdW": 2.9}, "one_density_is_within_0.05_eV_of_the_lowest_in_every_method": true, "energy_of_each_added_molecule_eV": {"from 2.42 to 2.90 per nm²": {"rev-vdW-DF2": -3.3, "r²SCAN+rVV10": -3.3, "optB88-vdW": -4.2, "BEEF-vdW": -3.3}, "from 2.90 to 3.63 per nm²": {"rev-vdW-DF2": -2.5, "r²SCAN+rVV10": -3.4, "optB88-vdW": -3.2, "BEEF-vdW": -2.3}}, "note": "An added molecule's energy is a small difference between two layers, which magnifies their errors several times."}, "structure_of_one_layer": {"molecules_per_nm²": 3.63, "cell_Å": [[-5.641, 0.0, 0.0], [0.0, -4.885, 0.0], [0.0, 0.0, 42.0]], "atoms_Å": ["Al -2.82 -3.26 1.00 held", "Al -1.41 -4.07 3.30 held", "Al 0.00 0.05 5.63", "Al -4.24 -0.75 7.91", "Al 0.00 -3.26 1.00 held", "Al -4.23 -4.07 3.30 held", "Al -2.83 0.05 5.62", "Al -1.42 -0.76 7.82", "Al -1.41 -0.81 1.00 held", "Al 0.00 -1.63 3.30 held", "Al -4.24 -2.45 5.68", "Al -2.86 -3.18 8.23", "Al -4.23 -0.81 1.00 held", "Al -2.82 -1.63 3.30 held", "Al -1.41 -2.47 5.69", "Al 0.01 -3.24 8.31", "O -2.69 -3.01 10.13", "P -1.52 -3.66 10.91", "O -0.18 -3.46 10.19", "O -1.85 -5.20 11.18", "C -1.40 -3.03 12.58", "C -2.77 -2.75 13.21", "C -2.57 -2.26 14.64", "F -1.75 -1.15 14.66", "F -1.95 -3.24 15.38", "C -3.91 -1.87 15.35", "F -4.41 -0.78 14.69", "F -4.78 -2.91 15.18", "C -3.79 -1.55 16.89", "F -2.88 -0.55 17.03", "F -3.32 -2.67 17.51", "C -5.12 -1.13 17.60", "F -5.59 0.01 16.99", "F -6.03 -2.13 17.43", "C -4.97 -0.85 19.14", "F -4.51 -1.98 19.74", "F -4.06 0.15 19.31", "C -6.30 -0.43 19.86", "F -7.22 -1.43 19.70", "F -6.77 0.71 19.28", "C -6.15 -0.16 21.40", "F -5.70 -1.30 22.02", "F -5.25 0.84 21.60", "C -7.47 0.25 22.14", "F -8.01 1.36 21.58", "F -8.38 -0.75 22.10", "F -7.17 0.52 23.43", "H -2.23 -5.69 10.41", "H -0.79 -2.11 12.53", "H -0.84 -3.78 13.17", "H -3.39 -3.65 13.24", "H -3.31 -1.97 12.64"]}, "run_times": ["rev-vdW-DF2 relaxation of a molecule in VASP, with the learned potential PET-MAD-S choosing the steps, 3 runs (37 atoms): 749 to 2,086 s each on 32 vCPUs (AMD EPYC).", "single points of a molecule in VASP, in rev-vdW-DF2, optB88-vdW, BEEF-vdW (37 atoms): 1,159 s on 32 vCPUs (AMD EPYC).", "single points of a molecule in VASP, in r²SCAN+rVV10 (37 atoms): 684 s on 32 vCPUs (AMD EPYC).", "rev-vdW-DF2 relaxation of a molecule in VASP, with the learned potential PET-MAD-S choosing the steps (2 atoms): 160 s on 8 vCPUs (AMD EPYC).", "single points of a molecule in VASP, in rev-vdW-DF2, optB88-vdW, BEEF-vdW (2 atoms): 206 s on 8 vCPUs (AMD EPYC).", "single points of a molecule in VASP, in r²SCAN+rVV10 (2 atoms): 183 s on 8 vCPUs (AMD EPYC).", "search over packings with the learned potential PET-MAD-S and D3, 18 runs (28 to 60 atoms): 140 to 632 s each on 16 vCPUs (AMD EPYC, Intel Xeon).", "rev-vdW-DF2 relaxation in VASP, with the learned potential PET-MAD-S choosing the steps, 11 runs (52 to 60 atoms): 708 to 3,540 s each on 32 vCPUs (AMD EPYC, Intel Xeon).", "rev-vdW-DF2 relaxation in VASP, with the learned potential PET-MAD-S choosing the steps, 8 runs (16 to 24 atoms): 441 to 1,036 s each on 16 vCPUs (AMD EPYC, Intel Xeon).", "single points in VASP, in rev-vdW-DF2, optB88-vdW, BEEF-vdW, 5 runs (52 to 60 atoms): 1,063 to 3,020 s each on 32 vCPUs (AMD EPYC).", "single points in VASP, in rev-vdW-DF2, optB88-vdW, BEEF-vdW, 5 runs (16 to 24 atoms): 544 to 916 s each on 16 vCPUs (AMD EPYC).", "single points in VASP, in r²SCAN+rVV10, 6 runs (16 to 60 atoms): 419 to 1,996 s each on 32 vCPUs (AMD EPYC, Intel Xeon).", "single points in VASP, in rev-vdW-DF2, with spin, 3 runs (52 to 60 atoms): 293 to 584 s each on 32 vCPUs (AMD EPYC, Intel Xeon)."]}